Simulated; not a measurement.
{"material": "Immm V₃B₄(112) on R-3m Cs₂O(0001)", "family": "metals on semiconductors and insulators", "design": {"substrate": "Cs2O", "film": "V3B4", "fit": 1}, "method": "One abrupt interface between two stoichiometric slabs in vacuum, at 0 K, with the film strained to the substrate. Indices are on the axes of each space group's standard setting. Each crystal was relaxed beforehand in r²SCAN+rVV10 in VASP. The learned potential PET-MAD ranked its faces and endings, and with D3 chose the arrangement, and but for magnetic metals and some other magnets set the film's thinning and inner displacements and each slab's far face, which DFT holds as they are. r²SCAN+rVV10 in our DFT code (PAW, 480 eV, dipole correction) relaxed up to 6 Å on each side of the interface, and the same atoms of each slab alone, for up to three pairs of endings. The values are those of the pair with the highest work of separation less the cost of its two cuts, which is the potential's less what the bare slabs gain in DFT. Band edges are those of the unstrained bulk crystals in HSE06, plus any spin–orbit shift from r²SCAN in VASP, lined up by the atoms' potentials in each slab's middle, and followed to the interface along any field there.", "check_against_measurements": {"summary": "The barriers were compared with published measurements on 249 pairs, whatever face was measured and with a pair's two barriers related by its measured gap, and were 0.45 eV off for electrons and 0.53 for holes (root mean square), with the largest misses on wide gaps. Their differences between two substrates under one metal beat predicting none, though for electrons only narrowly without the gaps of over 5 eV, but those between two metals on one substrate didn't: they were 0.44 eV off against 0.38, though 70% of those measured at 0.2 eV or more had the right sign. The works were compared with those of 62 pairs, mostly from liquid drops on ceramics or glass and then raised by 28% (the median by which the solid metals' calculated surface energies exceed their liquids' measured surface tensions), and were 0.76 J/m² too high on average, most of all on nitrides, SiC and diamond, and their differences were worse than predicting none (1.04 against 0.54 J/m²). The dipole is unchecked. Where two metals' barriers were calculated to differ by 0.65 eV or more, the measured difference was typically a third of that, so a ranking of metals is the calculation's, and may not hold in real contacts. The 25 electron barriers that were calculated at 0.6 eV or less, with 1.5 eV or more for holes, were 0.5 eV too low on average. About a fifth of the library was added after this comparison: most of its magnets, ordered alloys and semimetals, every crystal of over 24 atoms, and those with Pr, Nd or a noble gas. Eleven electron barriers with those metals, seven of them Cr's, were then 0.77 eV off, or 0.43 without Cr on BN, which was 2.2 eV too low. Three more were stopped unfinished.", "properties": {"electron barrier": {"bar": "missed, with an error in a change of substrate of 0.63 eV, against a bar of 0.40 and 1.31 for predicting no change", "least_change_taken_as_resolved": "0.65 eV"}, "hole barrier": {"bar": "missed, with an error in a change of substrate of 0.80 eV, against a bar of 0.40 and 1.71 for predicting no change", "least_change_taken_as_resolved": "0.8 eV"}}, "failed": {"a barrier's change between two metals on one substrate": "an error of 0.44 eV, against a bar of 0.40 and 0.38 for predicting no change", "work of separation": "an error in a change of 1.04 J/m², against a bar of 0.45 and 0.54 for predicting no change"}}, "known_limit": "Against measurements of liquid metals on crystals with a gap, this method's works of separation did worse than predicting no change. They are those of ideal, clean faces, and can be many times the measured ones, above all on diamond, SiC and nitrides. Our DFT code often warns that a k-mesh, which is shifted off Γ, lacks the crystal's symmetry. For 107 bulk crystals with that warning, the HSE06 gaps were within 0.1 eV of VASP's. Its effect on the slabs is untested.", "warnings": ["Nothing tests how far the two crystals would react in time, or whether this interface could be grown. Other faces, endings or oxygen contents can give very different values."], "caution": "Some of these results are doubtful; see the notes after them.", "substrate": {"formula": "Cs2O", "space_group": "R-3m", "lattice_lengths_A": [4.155, 4.155, 19.272], "face": "(0001)", "cells_in_the_ending": 1, "outer_planes_before_relaxing": "Cs, O at 1.5 Å", "on_the_relaxed_bare_face": "each element's outermost atom lies at a depth of 0.0 Å for Cs and 1.5 Å for O", "hse06_gap_eV": 2.27, "r2scan_rvv10_gap_without_spin_orbit_coupling_eV": 1.58, "spin_orbit_coupling_included": true, "bare_ionisation_energy_eV": 2.23, "bare_electron_affinity_eV": -0.04}, "film": {"formula": "V3B4", "space_group": "Immm", "lattice_lengths_A": [2.967, 3.022, 13.148], "face": "(112)", "cells_in_the_ending": 1, "outer_planes_before_relaxing": "VB₂, V₂B at 0.6 Å, B at 0.9 Å, VB₂ at 2.1 Å", "on_the_relaxed_bare_face": "each element's outermost atom lies at a depth of 0.0 Å for B and 0.3 Å for V", "note": "The lattice lengths are the unstrained crystal's, and the bare levels the strained film's.", "bare_work_function_eV": 4.85}, "fit": "1 cell of V₃B₄(112) on 2 of Cs₂O(0001), with [1-10] along [1-210], in 29.9 Å² and 60 atoms; the film is strained by +4.2% and −1.9% in the plane and −0.3% along its normal", "values": {"electron_barrier_eV": 1.68, "hole_barrier_eV": 0.59, "work_of_separation_J_per_m2": 0.63, "shortest_distance_across_A": 3.52, "interface_dipole_eV": 3.21}, "standard_errors": {"electron_barrier_eV": 0.2, "hole_barrier_eV": 0.2, "interface_dipole_eV": 0.2}, "definitions": {"electron_barrier_eV": "The substrate's conduction edge less the Fermi level.", "hole_barrier_eV": "The Fermi level less the substrate's valence edge.", "work_of_separation_J_per_m2": "The energy to part the interface into two relaxed slabs, with the film still strained.", "shortest_distance_across_A": "The shortest distance between an atom of the substrate and one of the film.", "interface_dipole_eV": "How far joining raises the film's levels against the substrate's, from where a common vacuum level puts them.", "standard_errors": "Rough allowances for tied endings, a field in a slab, charge in r²SCAN's bands or a semimetal's gap on the k-mesh. They aren't statistical, and leave out the method's own error."}, "search": ["the learned potential PET-MAD, with D3's dispersion, relaxed 32 placings, and has a work of separation of 0.76 J/m² for this one", "Cs₂O ends, before relaxing and in one cell of its face, in Cs, O at 1.5 Å", "V₃B₄ ends, before relaxing and in one cell of its face, in VB₂, V₂B at 0.6 Å, B at 0.9 Å, VB₂ at 2.1 Å"], "other_endings": [], "bonding": "shortest distance across 3.52 Å (B–Cs, the film's atom first); contacts within 1.17 times their covalent radii and 0.7 Å of both atoms' shortest: B–Cs 10.0 per nm² at 3.52–3.73 Å, V–Cs 16.7 per nm² at 3.74–4.37 Å", "structure": {"cell_A": [[4.155, 0.0, 0.0], [0.0, 7.196, 0.0], [0.0, 0.0, 43.2]], "symbols": "Cs O Cs Cs O Cs Cs O Cs Cs O Cs Cs O Cs Cs O Cs B B V V V B B B B V V V B B B B V V V B B B B V V V B B B B V V V B B B B V V V B B", "substrate_atoms": 18, "positions_from_the_learned_potential_A": [[2.08, 3.6, 6.92], [4.15, 2.41, 8.47], [2.08, 1.2, 9.94], [4.15, 2.4, 13.26], [2.08, 1.2, 14.77], [0.0, 0.0, 16.29], [2.04, 1.18, 19.47], [4.11, 7.18, 20.85], [4.1, 2.43, 22.42], [0.01, 0.0, 6.92], [2.08, 6.01, 8.47], [0.01, 4.8, 9.94], [2.08, 6.0, 13.26], [4.15, 4.8, 14.77], [2.08, 3.6, 16.29], [4.13, 4.82, 19.43], [2.05, 3.62, 20.78], [2.02, 6.0, 22.52], [2.54, 1.8, 36.28], [1.53, 6.01, 36.11], [0.42, 2.42, 36.01], [3.54, 6.86, 35.76], [2.51, 4.05, 35.61], [1.48, 0.5, 35.82], [0.44, 4.8, 35.58], [0.49, 1.05, 34.33], [3.6, 5.31, 34.16], [2.56, 1.76, 34.09], [1.53, 6.17, 33.84], [0.5, 3.37, 33.66], [3.61, 7.01, 33.61], [2.58, 4.07, 33.44], [2.59, 0.39, 32.31], [1.56, 4.63, 32.14], [0.52, 1.07, 32.1], [3.65, 5.48, 31.87], [2.61, 2.69, 31.64], [1.57, 6.33, 31.62], [0.54, 3.38, 31.43], [0.55, 6.91, 30.33], [3.67, 3.95, 30.14], [2.63, 0.39, 30.11], [1.6, 4.8, 29.88], [0.57, 2.01, 29.65], [3.68, 5.65, 29.62], [2.65, 2.7, 29.44], [2.67, 6.22, 28.32], [1.64, 3.28, 28.15], [0.59, 6.91, 28.1], [3.72, 4.12, 27.91], [2.68, 1.33, 27.67], [1.64, 4.97, 27.6], [0.59, 2.05, 27.43], [0.65, 5.49, 26.16], [3.76, 2.58, 25.94], [2.74, 6.24, 26.16], [1.69, 3.41, 26.01], [0.66, 0.66, 25.78], [3.71, 4.27, 25.63], [2.7, 1.27, 25.46]], "relaxed_positions_A": [[2.08, 3.6, 6.92], [4.15, 2.41, 8.47], [2.08, 1.2, 9.94], [4.15, 2.4, 13.26], [2.08, 1.2, 14.77], [0.0, 0.0, 16.29], [2.04, 1.18, 19.48], [4.11, 7.2, 20.9], [4.1, 2.44, 22.45], [0.01, 0.0, 6.92], [2.08, 6.01, 8.47], [0.01, 4.8, 9.94], [2.08, 6.0, 13.26], [4.15, 4.8, 14.77], [2.08, 3.6, 16.29], [4.13, 4.83, 19.46], [2.06, 3.62, 20.81], [1.99, 5.99, 22.53], [2.56, 1.81, 36.34], [1.55, 6.02, 36.17], [0.44, 2.43, 36.07], [3.56, 6.87, 35.82], [2.52, 4.05, 35.67], [1.49, 0.51, 35.87], [0.46, 4.8, 35.64], [0.51, 1.05, 34.39], [3.62, 5.32, 34.22], [2.58, 1.76, 34.15], [1.54, 6.17, 33.9], [0.51, 3.38, 33.72], [3.62, 7.02, 33.67], [2.59, 4.08, 33.49], [2.61, 0.39, 32.37], [1.57, 4.64, 32.2], [0.54, 1.08, 32.16], [3.66, 5.49, 31.93], [2.63, 2.7, 31.7], [1.59, 6.34, 31.68], [0.55, 3.38, 31.49], [0.57, 6.91, 30.39], [3.69, 3.96, 30.19], [2.65, 0.4, 30.17], [1.62, 4.8, 29.93], [0.58, 2.03, 29.71], [3.69, 5.66, 29.67], [2.65, 2.71, 29.5], [2.67, 6.21, 28.37], [1.63, 3.28, 28.19], [0.6, 6.91, 28.15], [3.72, 4.12, 27.95], [2.68, 1.34, 27.73], [1.64, 4.97, 27.62], [0.59, 2.05, 27.48], [0.66, 5.5, 26.15], [3.77, 2.57, 25.96], [2.73, 6.24, 26.19], [1.68, 3.4, 26.04], [0.66, 0.64, 25.85], [3.72, 4.27, 25.69], [2.7, 1.25, 25.53]], "largest_force_eV_per_A": 0.013}, "notes_on_the_results": {"warnings": ["Alone, the slab of Cs₂O has states deep in its gap, as a face that isn't fully reconstructed does. Its bare levels, the dipole and the work may therefore be far from a real surface's, and so may the line-up where the crystals hardly bond.", "The Fermi level has reached r²SCAN's own valence band, whose carriers hold it back, so the barriers are less sure. The edges are read just behind the relaxed atoms."]}, "run_times": ["structure search with the learned potential PET-MAD and D3 (60 atoms): 171 s on 16 vCPUs (AMD EPYC).", "r²SCAN+rVV10 potentials and edges of a bulk crystal in our DFT code (3 atoms): 3 s on 16 vCPUs (AMD EPYC).", "HSE06 band edges of a bulk crystal in our DFT code (3 atoms): 13 s on 16 vCPUs (Intel Xeon).", "r²SCAN+rVV10 relaxation of a slab in our DFT code, 2 runs (42 to 60 atoms): 41 to 96 s each on 16 vCPUs (AMD EPYC).", "r²SCAN+rVV10 single point of a slab in our DFT code, 2 runs (42 to 60 atoms): 25 to 127 s each on 16 vCPUs (AMD EPYC).", "r²SCAN+rVV10 relaxation of a slab in our DFT code (18 atoms): 66 s on 16 vCPUs (AMD EPYC).", "r²SCAN+rVV10 single point of a slab in our DFT code (18 atoms): 36 s on 16 vCPUs (AMD EPYC)."]}